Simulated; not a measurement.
{"formula": "Ba2AuGa5", "space_group": "Cmcm", "property": "orbital make-up of the electronic states", "method": {"name": "r²SCAN, with Löwdin's projections of the states", "program": "our DFT code", "known_error": "In our tests on 61 crystals, our DFT code and VASP agreed within 0.05 eV on a centre and 1 point on a share nine times in ten, but another choice of orbitals often changes a share by 10 to 60% of itself, and typically moves a centre by 0.1 eV, or by 0.3 for an early metal's d and 0.7 for a metal's p."}, "notes": ["Our DFT code projects the states on free atoms' orbitals, made orthogonal by Löwdin's method, and our own script averages over energy, so counts and shares are approximate.", "A shell's centre is the mean energy of the middle 80% of its filled states, over all its element's atoms, and its marks are the means around their 10% and 90% points. Its count includes its share of the bonds, so a formally empty shell has one too.", "Energies are from the Fermi level, and states are counted down to −12 eV, or −17 for Ba 5p, Ga 4s and Ga 4p. A shell may have gaps between its marks, so its centre is a mean and needn't be a level. Weight in a distant band can pull a mark far out, and the centre too.", "Densities of states are of both spins, and are converged to about 5%, except beside narrow peaks and in dips. Those at the Fermi level are averaged over about 0.1 eV, so beside a steep edge they take in its tail.", "The rest of the states lies in shells that aren't named, such as most elements' outer s, or in no orbital, as between the atoms. Most metals' empty p shells aren't projected on, so their neighbours' counts and shares take in part of that weight.", "The empty d shell of Ba is projected on for the shares, and not for the counts.", "The d shell of Ba is wide enough to take in part of the neighbours' states, so its weight at the Fermi level can be too high.", "These states are calculated without spin–orbit coupling, which would split Au 5d and Ba 5p."], "caution": "The crystal's structure or ground state is in some doubt; see the notes after the results.", "values": {"filled_shells": {"Ba 5p": {"electrons_per_atom": 5.9, "centre_eV": -13.58, "lower_mark_eV": -13.7, "upper_mark_eV": -12.7}, "Au 5d": {"electrons_per_atom": 9.7, "centre_eV": -4.49, "lower_mark_eV": -5.2, "upper_mark_eV": -3.8}, "Ga 4s": {"electrons_per_atom": 1.2, "centre_eV": -6.02, "lower_mark_eV": -9.0, "upper_mark_eV": -2.1}, "Ga 4p": {"electrons_per_atom": 2.4, "centre_eV": -2.64, "lower_mark_eV": -8.1, "upper_mark_eV": -0.4}}, "states_at_the_fermi_level_per_eV_per_atom": 0.41, "mean_states_per_eV_per_atom_in_ranges_from_the_fermi_level": {"−1.5 to 0 eV": 0.51, "−0.3 to 0 eV": 0.49, "0 to 0.3 eV": 0.31, "0 to 1.5 eV": 0.34}, "shares_at_the_fermi_level_percent": {"Ga 4p": 58, "Ba 5d": 28, "Ga 4s": 5, "Au 5d": 2, "the rest": 8}, "states_at_the_fermi_level_per_eV_per_atom_of_its_element": {"Ba 5d": 0.46, "Au 5d": 0.066, "Ga 4s": 0.03, "Ga 4p": 0.38}}, "structure": {"cell": {"a": 4.391, "b": 19.898, "c": 9.298}, "sites": [["Ba", "4a", 0, 0, 0], ["Ba", "4c", 0, 0.2131, 0.25], ["Au", "4c", 0, 0.5702, 0.25], ["Ga", "4c", 0, 0.4256, 0.25], ["Ga", "8f", 0, 0.1654, 0.6155], ["Ga", "8f", 0, 0.3656, 0.5043]], "relaxed_in": "r²SCAN", "starting_structure": "a guess, made by putting other elements into a known structure and scaling its cell"}, "ground_state": {"method": "r²SCAN", "program": "our DFT code", "energy_above_hull_meV_per_atom": 44, "magnetic_order": "none"}, "notes_on_the_results": {"notes": ["Within 1.5 eV of the Fermi level the density of states, per eV and atom and averaged over about 0.1 eV, is highest (0.67) at −0.85 eV. It stays above half of that from −2.18 to +0.13 eV, which reaches beyond those 1.5 eV. Within 1.5 eV of the Fermi level it is lowest (0.23) at +0.45 eV.", "The remaining notes are on the crystal's structure and ground state.", "The crystal's relaxation moved far from the starting structure."]}, "run_times": {"this_property": ["Our DFT code, r²SCAN single point with density of states, 2 runs (16 atoms, 256 k-points, 1,575-point k-mesh for the density of states): 2.0 to 4.5 min each on 16 vCPUs (Intel Xeon).", "Of these, the runs added for the analysis of the shells (methods run: r²SCAN) used 71 vCPU-minutes.", "Of these, the runs added for the analysis of the Fermi level (methods run: r²SCAN) used 32 vCPU-minutes.", "A calculation may also rest on runs that weren't added for it."]}}